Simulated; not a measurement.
{"formula": "Y6GeAs2Te3", "space_group": "C2/m", "property": "orbital make-up of the electronic states", "method": {"name": "r²SCAN+rVV10, with Löwdin's projections of the states", "program": "our DFT code", "known_error": "In our tests on 61 crystals, our DFT code and VASP agreed within 0.05 eV on a centre and 1 point on a share nine times in ten, but another choice of orbitals often changes a share by 10 to 60% of itself, and typically moves a centre by 0.1 eV, or by 0.3 for an early metal's d and 0.7 for a metal's p."}, "notes": ["Our DFT code projects the states on free atoms' orbitals, made orthogonal by Löwdin's method, and our own script averages over energy, so counts and shares are approximate.", "A shell's centre is the mean energy of the middle 80% of its filled states, over all its element's atoms, and its marks are the means around their 10% and 90% points. Its count includes its share of the bonds, so a formally empty shell has one too.", "Energies are from the Fermi level, and states are counted down to −17 eV. A shell may have gaps between its marks, so its centre is a mean and needn't be a level. Weight in a distant band can pull a mark far out, and the centre too.", "Densities of states are of both spins, and are converged to about 5%, except beside narrow peaks and in dips. Those at the Fermi level are averaged over about 0.1 eV, so beside a steep edge they take in its tail.", "The rest of the states lies in shells that aren't named, such as most elements' outer s, or in no orbital, as between the atoms. Most metals' empty p shells aren't projected on, so their neighbours' counts and shares take in part of that weight.", "The d shell of Y is wide enough to take in part of the neighbours' states, so its weight in the filled states and at the Fermi level can be too high.", "These states are calculated without spin–orbit coupling, which would split Te 5p."], "structure": {"cell": {"a": 18.572, "b": 4.2, "c": 8.545, "beta": 104.66}, "sites": [["Y", "4i", 0.1584, 0, 0.0985], ["Y", "4i", 0.1733, 0, 0.5667], ["Y", "4i", 0.4944, 0, 0.769], ["Ge", "2a", 0, 0, 0], ["As", "4i", 0.3329, 0, 0.6657], ["Te", "2c", 0, 0, 0.5], ["Te", "4i", 0.3321, 0, 0.167]], "relaxed_in": "r²SCAN+rVV10", "starting_structure": "a guess, made by putting other elements into a known structure and scaling its cell"}, "values": {"filled_shells": {"Y 4d": {"electrons_per_atom": 2.0, "centre_eV": null, "lower_mark_eV": null, "upper_mark_eV": -0.7}, "Ge 4s": {"electrons_per_atom": 1.3, "centre_eV": -8.44, "lower_mark_eV": -8.6, "upper_mark_eV": -7.4}, "Ge 4p": {"electrons_per_atom": 3.3, "centre_eV": -1.96, "lower_mark_eV": -3.6, "upper_mark_eV": -1.4}, "As 4s": {"electrons_per_atom": 1.5, "centre_eV": -11.35, "lower_mark_eV": -11.5, "upper_mark_eV": -11.0}, "As 4p": {"electrons_per_atom": 4.0, "centre_eV": -3.27, "lower_mark_eV": -4.6, "upper_mark_eV": -2.4}, "Te 5s": {"electrons_per_atom": 1.6, "centre_eV": -12.43, "lower_mark_eV": -12.8, "upper_mark_eV": -11.9}, "Te 5p": {"electrons_per_atom": 4.6, "centre_eV": -4.06, "lower_mark_eV": -5.2, "upper_mark_eV": -2.7}}, "states_at_the_fermi_level_per_eV_per_atom": 0.33, "mean_states_per_eV_per_atom_in_ranges_from_the_fermi_level": {"−1.5 to 0 eV": 0.16, "−0.3 to 0 eV": 0.28, "0 to 0.3 eV": 0.34, "0 to 1.5 eV": 0.48}, "shares_at_the_fermi_level_percent": {"Y 4d": 84, "Te 5p": 6, "As 4p": 3, "Ge 4p": 2, "the rest": 5}, "states_at_the_fermi_level_per_eV_per_atom_of_its_element": {"Y 4d": 0.55, "Ge 4s": 0.003, "Ge 4p": 0.097, "As 4s": 0.003, "As 4p": 0.059, "Te 5s": 0.003, "Te 5p": 0.076}}, "ground_state": {"method": "r²SCAN+rVV10", "program": "our DFT code", "energy_above_hull_meV_per_atom": 4, "magnetic_order": "none"}, "notes_on_the_results": {"notes": ["Part of Y 4d lies far down, among the s bands, which pull its lower mark down to −8.9 eV, and can pull its centre too, which comes out at −3.27 eV, so neither is given as a value.", "Within 1.5 eV of the Fermi level the density of states, per eV and atom and averaged over about 0.1 eV, is highest (0.72) at the upper end of that range. Within 1.5 eV of the Fermi level it is lowest (0.072) at −0.95 eV."]}, "run_times": {"this_property": ["Our DFT code, r²SCAN+rVV10 single point with density of states (12 atoms, 405 k-points, 2,048-point k-mesh for the density of states): 4.4 min on 16 vCPUs (Intel Xeon)."]}}